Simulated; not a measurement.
{"property": "the segregation of a surface solute to a step, and its effect on the step's energy", "crystal": "fcc Cu", "terrace": "(111)", "step": "the B step (close-packed, with a triangular microfacet)", "guest": "Pd", "series": ["Solutes at the B step (close-packed, with a triangular microfacet) on Cu(111), by the guest", "Pd as a solute at steps, by the surface and its step"], "method": "Plane-wave PAW DFT in VASP 6.6.1, in r²SCAN+rVV10, PBEsol and RPBE, with the datasets Cu and Pd (made for PBE), a cutoff of 400 eV and 0.3 eV of first-order Methfessel–Paxton smearing, from which the energies are extrapolated to none. In rVV10, b is 11.95. PBEsol relaxed the atoms, keeping their symmetry, until no force passed 0.013 eV/Å, with rough real-space projectors and 8 k-points in the whole zone. Each method's energy is a single point on that structure, stretched to the method's own bulk lattice, on 40 k-points in PBEsol and as dense a mesh in the others. The runs have no spin. There is no spin–orbit, zero-point or thermal term. No reconstruction was tried, though some real faces and edges have one. The slab is a (332) vicinal face of 81 atoms, about 5 layers thick with its lowest 39 atoms held, whose terraces are 11.7 Å wide. It has one guest in each 7.6 Å along the steps. The k-mesh is about 1.4 times as dense each way as our usual one. All sites share that cell and k-mesh, and the single points have a dipole correction.", "definitions": "The guest took the place of one Cu atom in the top layer: in the terrace's middle, in the step's edge, or in its foot, which is the lower terrace's first bare row. It was also added against the step, where the next row would begin, and in each sort of hollow in the terrace's middle. Those slabs have one more Cu atom, which is counted at the bulk metal's energy, as if it came from a kink. Deeper sites, kinks and pairs of guests weren't tried, and any of them may lie lower. The binding is the lowest energy in the terrace's middle less the lowest at the step, so a positive one means that the guest gathers at steps. The ratio of occupancies is the Boltzmann factor of that alone, for dilute guests in equilibrium. The change in the step's energy is for moving one guest from the terraces to each 7.6 Å of step. Distances are PBEsol's, with the edge and the terrace's plane taken at the unrelaxed sites, and neighbours' coordinates are along the step, across it towards the lower terrace, and up from the terrace. A change in the work function is from the clean slab's, is converged only to about 0.04 eV, and is left out where a run's density hadn't settled enough for that.", "known_errors": "This method missed our check against 30 observations of whether a guest gathers at steps, which asked it to beat always guessing steps. The sign of r²SCAN+rVV10's binding was right in 27 of the 29 that it was run on, and PBEsol's and RPBE's in 28 of 30, exactly as many as by that guess. Every wrong sign was that of a binding within about 0.06 eV of zero, and r²SCAN+rVV10's for Fe in Pt compared unlike magnetic states. The test is weak: only two of the observed guests stay on terraces, several were seen as rows and not as single atoms, and it doesn't test the binding's size. Those counts are for our usual k-mesh. On a denser one, r²SCAN+rVV10's binding of S on Cu(100) goes from just under zero to 0.02 eV, which makes that sign wrong too. The cell's size is the largest numerical error that we found. In PBEsol tests of guests on Cu, Mo and Ru, terraces about 1.5 times as wide moved the binding by 0.01 to 0.12 eV, which is 5 to 40% of those over 0.1 eV. From five to seven layers, that of Cu in Mo ranged from 0.30 to 0.35 eV. From five to eight, that of In in Cu fell from 0.13 to 0.09 eV, though on a denser k-mesh only from 0.11 to 0.10. Denser meshes moved four guests' bindings by at most 0.02 eV (17%), but that of S on a thinner slab of Cu(100) from 0.03 to 0.06 eV. For 40 guests on Cu and Ag that we chose for their sensitivity to the mesh, one 1.4 times as dense each way as our usual one moved the bindings by a median of 0.03 eV and by at most 0.05 eV, and those over 0.1 eV by 4 to 30%. On Al, a mesh 1.7 times as dense each way as our usual one moved them by up to 0.05 eV, which took that of Ag from 0.25 to 0.20 eV (20%). Relaxing in each method moved those of In and O on Cu, which have no spin, by under 0.01 eV (5%). In r²SCAN+rVV10 it lowered that of Mo in Cu, whose moment differs between methods, by 0.03 eV (19%). Randomly moved starts found no lower site in four cases.", "binding_to_the_step_eV": {"r²SCAN+rVV10": -0.02, "PBEsol": 0.0, "RPBE": 0.0}, "agreement": "Its sign is too close to tell in at least one method, which is within 0.05 eV of zero.", "energies_relative_to_that_in_the_terrace_eV": {"in the edge": {"r²SCAN+rVV10": 0.04, "PBEsol": 0.07, "RPBE": 0.03}, "in the foot": {"r²SCAN+rVV10": 0.02, "PBEsol": 0.0, "RPBE": 0.0}, "added against the step": {"r²SCAN+rVV10": 0.48, "PBEsol": 0.54, "RPBE": 0.38}, "added on the terrace": {"r²SCAN+rVV10": 1.33, "PBEsol": 1.4, "RPBE": 1.04}}, "lowest_at_the_step": {"r²SCAN+rVV10": "in the foot, or in the edge, within 0.05 eV", "PBEsol": "in the foot", "RPBE": "in the foot, or in the edge, within 0.05 eV"}, "check_of_the_k_mesh": "On the relaxations' mesh, which is about 2.1 times as coarse each way, PBEsol's binding changes by +23 meV, and its energies relative to the terrace by up to 23 meV.", "log10_of_the_ratio_of_the_best_step_site's_occupancy_to_the_best_terrace_site's": {"25 °C": {"r²SCAN+rVV10": -0.4, "PBEsol": 0.0, "RPBE": 0.0}, "200 °C": {"r²SCAN+rVV10": -0.2, "PBEsol": 0.0, "RPBE": 0.0}, "400 °C": {"r²SCAN+rVV10": -0.2, "PBEsol": 0.0, "RPBE": 0.0}}, "change_in_the_step's_energy_at_this_coverage_meV_per_ang": {"r²SCAN+rVV10": 3, "PBEsol": 0, "RPBE": 0}, "clean_step_energy_from_thicker_slabs_meV_per_ang": {"r²SCAN+rVV10": 125, "PBEsol": 119, "RPBE": 84}, "sites": [{"site": 1, "place": "in the terrace", "nearest_atoms": "6 Cu of the terrace at 2.55 Å and 3 Cu beneath the surface at 2.57 to 2.58 Å", "above_the_terrace's_plane_ang": 0.04, "energy_relative_to_that_in_the_terrace_eV": {"r²SCAN+rVV10": 0.0, "PBEsol": 0.0, "RPBE": 0.0}, "change_in_the_work_function_eV": {"PBEsol": 0.01}, "neighbours_from_the_guest_ang": ["Cu 1.28 2.20 -0.08", "Cu -1.28 2.20 -0.08", "Cu 1.28 -2.21 -0.02", "Cu -1.28 -2.21 -0.02", "Cu 2.55 0.00 -0.06", "Cu -2.55 0.00 -0.06", "Cu 1.27 0.71 -2.12", "Cu -1.27 0.71 -2.12", "Cu 0.00 -1.49 -2.11"]}, {"site": 2, "place": "in the edge", "nearest_atoms": "1 Cu beneath the surface at 2.53 Å, 2 Cu of the foot at 2.55 Å, 2 Cu of the terrace at 2.55 Å and 2 Cu of the edge at 2.56 Å", "beyond_the_edge_ang": -0.02, "above_the_edge_ang": -0.02, "energy_relative_to_that_in_the_terrace_eV": {"r²SCAN+rVV10": 0.04, "PBEsol": 0.07, "RPBE": 0.03}, "change_in_the_work_function_eV": {"PBEsol": 0.02}, "neighbours_from_the_guest_ang": ["Cu 0.00 -1.41 -2.09", "Cu -1.27 0.82 -2.05", "Cu 1.27 0.82 -2.05", "Cu -1.27 -2.22 -0.05", "Cu 1.27 -2.22 -0.05", "Cu 2.55 -0.06 -0.11", "Cu -2.55 -0.06 -0.11"]}, {"site": 3, "place": "in the foot", "nearest_atoms": "2 Cu of the edge at 2.51 Å, 2 Cu of the terrace at 2.53 Å, 2 Cu of the foot at 2.55 Å and 5 Cu beneath the surface at 2.58 to 2.65 Å", "beyond_the_edge_ang": 0.81, "above_the_edge_ang": -2.0, "energy_relative_to_that_in_the_terrace_eV": {"r²SCAN+rVV10": 0.02, "PBEsol": 0.0, "RPBE": 0.0}, "neighbours_from_the_guest_ang": ["Cu 1.29 -0.95 1.94", "Cu -1.29 -0.95 1.94", "Cu 1.28 2.18 -0.06", "Cu -1.28 2.18 -0.06", "Cu 2.55 -0.01 -0.03", "Cu -2.55 -0.01 -0.03", "Cu 1.28 0.65 -2.14", "Cu -1.28 0.65 -2.14", "Cu 1.27 -2.28 -0.11", "Cu -1.27 -2.28 -0.11", "Cu 0.00 -1.54 -2.15"]}, {"site": 4, "place": "added against the step", "nearest_atoms": "1 Cu of the foot at 2.47 Å, 2 Cu of the terrace at 2.51 Å and 2 Cu of the edge at 2.53 Å", "beyond_the_edge_ang": 2.12, "above_the_edge_ang": -0.08, "energy_relative_to_that_in_the_terrace_eV": {"r²SCAN+rVV10": 0.48, "PBEsol": 0.54, "RPBE": 0.38}, "change_in_the_work_function_eV": {"PBEsol": -0.04}, "neighbours_from_the_guest_ang": ["Cu 0.00 -1.38 -2.05", "Cu -1.28 0.85 -1.99", "Cu 1.28 0.85 -1.99", "Cu -1.26 -2.19 -0.02", "Cu 1.26 -2.19 -0.02"]}, {"site": 5, "place": "added on the terrace, in an fcc hollow", "nearest_atoms": "3 Cu of the terrace at 2.42 to 2.43 Å", "above_the_terrace's_plane_ang": 1.84, "energy_relative_to_that_in_the_terrace_eV": {"r²SCAN+rVV10": 1.33, "PBEsol": 1.4, "RPBE": 1.04}, "neighbours_from_the_guest_ang": ["Cu 0.00 -1.50 -1.90", "Cu 1.31 0.75 -1.91", "Cu -1.31 0.75 -1.91"]}, {"site": 6, "place": "added on the terrace, in an hcp hollow", "nearest_atoms": "3 Cu of the terrace at 2.43 to 2.44 Å", "above_the_terrace's_plane_ang": 1.86, "energy_above_this_place's_lowest_in_the_relaxations_eV": {"PBEsol": 0.01}}], "clean_slab_in_PBEsol": {"work_function_eV": 4.75, "atom_of_the_terrace": {"neighbours_within_3.0_ang": 9, "filled_d_states'_centre_relative_to_the_Fermi_level_eV": -2.59}, "atom_of_the_foot": {"neighbours_within_3.0_ang": 11, "filled_d_states'_centre_relative_to_the_Fermi_level_eV": -2.82}, "atom_of_the_edge": {"neighbours_within_3.0_ang": 7, "filled_d_states'_centre_relative_to_the_Fermi_level_eV": -2.44}}, "bulk_lattices_ang": {"r²SCAN+rVV10": {"a": 3.571}, "PBEsol": {"a": 3.57}, "RPBE": {"a": 3.677}}, "run_times": ["r²SCAN+rVV10 fit of a bulk lattice, in VASP (1 atoms): 269 s on 16 vCPUs (AMD EPYC).", "PBEsol fit of a bulk lattice, in VASP (1 atoms): 50 s on 16 vCPUs (AMD EPYC).", "RPBE fit of a bulk lattice, in VASP (1 atoms): 55 s on 16 vCPUs (AMD EPYC).", "PBEsol relaxation of a slab, in VASP (27 atoms): 444 s on 16 vCPUs (AMD EPYC).", "PBEsol relaxation of a slab, in VASP, 6 runs (81 to 82 atoms): 543 to 1,638 s each on 32 vCPUs (AMD EPYC).", "PBEsol single point of a slab, in VASP, 6 runs (81 to 82 atoms): 1,164 to 3,028 s each on 32 vCPUs (AMD EPYC, Intel Xeon).", "r²SCAN+rVV10 single point of a slab, in VASP, 5 runs (81 to 82 atoms): 1,789 to 3,836 s each on 32 vCPUs (AMD EPYC, Intel Xeon).", "RPBE single point of a slab, in VASP, 5 runs (81 to 82 atoms): 1,410 to 2,394 s each on 32 vCPUs (AMD EPYC, Intel Xeon)."]}